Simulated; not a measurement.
{"series": "Wet etching by water, helped by NH₃, with 3 further water molecules: Ge–H, with SiH₃ or GeH₃ on the centre", "what_changes": "the number of GeH₃ groups on the centre", "about": "These values are gathered from the members' own records, and the series may have further members that aren't given here. A pair of members is compared in the methods that have both. The methods disagree on it if two put it in opposite orders, each by more than any stated margin, and it's otherwise too close to tell if one is within that margin. Signs are counted likewise. A percentage is null where the mean size is within the margin. Agreement between methods doesn't show that they're right.", "quantities": [{"quantity": "the free-energy barrier at 25 °C, in kJ/mol, as the largest rise from the separate reactants, their complex or an intermediate", "methods_and_checks": ["Each cluster is a free molecule, whose name gives the bond that breaks after a dash, or as atoms 1 and 2 of its SMILES, and one step's rate isn't a film's etch rate. The functionals' values are def2-TZVPD single points by PySCF 2.15.1, in SMD water unless another continuum is named, on B3LYP-D4's structures, which a learned potential proposed, and with B3LYP-D4's vibrations. Any CCSD(T) is Psi4 1.11's DLPNO, with MP2's correction to the basis limit and ωB97M-V's solvation. The separate reactants are the cluster alone, and the etchant with its waters, each at 1 mol/L but for water, which is pure. Every method's barrier is along the path whose top is the lowest found by ωB97M-V, though it may start from a minimum beside that path, and every method's highest free energy is on that same path, which needn't be the lowest by the other methods. These calculations missed their check against measurements. ωB97M-V's barriers are 13 kJ/mol (17%) off on average for molecules in water, and order 49 of 53 clearly different pairs rightly, but its differences are about as far off as the measured ones are large. Against films' etch rates it's 27 kJ/mol (30%) off for Si, Ge and their compounds, and 44 (54%) too low for metals' oxides. It orders only 24 of 35 clear pairs of films rightly, and wrongly makes nitride faster than silica in dilute HF, and Ge slower than Si in H₂O₂.", "Water's own path also runs in such a bath, so a barrier above water's doesn't mean that this etchant slows the step."], "members": [{"member": "Ge(SiH₃)₃–H", "note": "Direct.", "ωB97M-V": 147.7, "PBE0-D3(BJ)": 134.0, "r²SCAN-D4": 126.3, "LC-ωPBE-D3(BJ)": 144.9, "ωB97M-V in C-PCM": 155.7}, {"member": "Ge(GeH₃)₃–H", "note": "Direct.", "ωB97M-V": 150.2, "PBE0-D3(BJ)": 136.1, "r²SCAN-D4": 126.9, "LC-ωPBE-D3(BJ)": 146.9, "ωB97M-V in C-PCM": 159.2}], "agreement": {"margin": 4.0, "all methods": {"on_each_member's_sign": {"agree": 2, "disagree": 0}, "on_each_pair's_order": {"agree": 0, "disagree": 0, "too_close_to_tell": 1}}, "PBE0-D3(BJ) against ωB97M-V": {"on_each_member's_sign": {"agree": 2, "disagree": 0}, "on_each_pair's_order": {"agree": 0, "disagree": 0, "too_close_to_tell": 1}, "mean_difference": -13.9, "mean_absolute_difference_as_percent_of_the_mean_size": 9.3, "mean_absolute_difference_in_changes_between_members_as_percent_of_their_mean_size": null}, "r²SCAN-D4 against ωB97M-V": {"on_each_member's_sign": {"agree": 2, "disagree": 0}, "on_each_pair's_order": {"agree": 0, "disagree": 0, "too_close_to_tell": 1}, "mean_difference": -22.3, "mean_absolute_difference_as_percent_of_the_mean_size": 15.0, "mean_absolute_difference_in_changes_between_members_as_percent_of_their_mean_size": null}, "LC-ωPBE-D3(BJ) against ωB97M-V": {"on_each_member's_sign": {"agree": 2, "disagree": 0}, "on_each_pair's_order": {"agree": 0, "disagree": 0, "too_close_to_tell": 1}, "mean_difference": -3.05, "mean_absolute_difference_as_percent_of_the_mean_size": 2.0, "mean_absolute_difference_in_changes_between_members_as_percent_of_their_mean_size": null}, "ωB97M-V in C-PCM against ωB97M-V": {"on_each_member's_sign": {"agree": 2, "disagree": 0}, "on_each_pair's_order": {"agree": 0, "disagree": 0, "too_close_to_tell": 1}, "mean_difference": 8.5, "mean_absolute_difference_as_percent_of_the_mean_size": 5.7, "mean_absolute_difference_in_changes_between_members_as_percent_of_their_mean_size": null}}}, {"quantity": "the path's highest free energy above the separate reactants at 25 °C, in kJ/mol", "methods_and_checks": ["Each cluster is a free molecule, whose name gives the bond that breaks after a dash, or as atoms 1 and 2 of its SMILES, and one step's rate isn't a film's etch rate. The functionals' values are def2-TZVPD single points by PySCF 2.15.1, in SMD water unless another continuum is named, on B3LYP-D4's structures, which a learned potential proposed, and with B3LYP-D4's vibrations. Any CCSD(T) is Psi4 1.11's DLPNO, with MP2's correction to the basis limit and ωB97M-V's solvation. The separate reactants are the cluster alone, and the etchant with its waters, each at 1 mol/L but for water, which is pure. Every method's barrier is along the path whose top is the lowest found by ωB97M-V, though it may start from a minimum beside that path, and every method's highest free energy is on that same path, which needn't be the lowest by the other methods. These calculations missed their check against measurements. ωB97M-V's barriers are 13 kJ/mol (17%) off on average for molecules in water, and order 49 of 53 clearly different pairs rightly, but its differences are about as far off as the measured ones are large. Against films' etch rates it's 27 kJ/mol (30%) off for Si, Ge and their compounds, and 44 (54%) too low for metals' oxides. It orders only 24 of 35 clear pairs of films rightly, and wrongly makes nitride faster than silica in dilute HF, and Ge slower than Si in H₂O₂.", "Water's own path also runs in such a bath, so a barrier above water's doesn't mean that this etchant slows the step."], "members": [{"member": "Ge(SiH₃)₃–H", "ωB97M-V": 147.7, "PBE0-D3(BJ)": 134.0, "r²SCAN-D4": 126.3, "LC-ωPBE-D3(BJ)": 144.9, "ωB97M-V in C-PCM": 155.7}, {"member": "Ge(GeH₃)₃–H", "ωB97M-V": 150.2, "PBE0-D3(BJ)": 136.1, "r²SCAN-D4": 126.9, "LC-ωPBE-D3(BJ)": 146.9, "ωB97M-V in C-PCM": 159.2}], "agreement": {"margin": 4.0, "all methods": {"on_each_member's_sign": {"agree": 2, "disagree": 0}, "on_each_pair's_order": {"agree": 0, "disagree": 0, "too_close_to_tell": 1}}, "PBE0-D3(BJ) against ωB97M-V": {"on_each_member's_sign": {"agree": 2, "disagree": 0}, "on_each_pair's_order": {"agree": 0, "disagree": 0, "too_close_to_tell": 1}, "mean_difference": -13.9, "mean_absolute_difference_as_percent_of_the_mean_size": 9.3, "mean_absolute_difference_in_changes_between_members_as_percent_of_their_mean_size": null}, "r²SCAN-D4 against ωB97M-V": {"on_each_member's_sign": {"agree": 2, "disagree": 0}, "on_each_pair's_order": {"agree": 0, "disagree": 0, "too_close_to_tell": 1}, "mean_difference": -22.3, "mean_absolute_difference_as_percent_of_the_mean_size": 15.0, "mean_absolute_difference_in_changes_between_members_as_percent_of_their_mean_size": null}, "LC-ωPBE-D3(BJ) against ωB97M-V": {"on_each_member's_sign": {"agree": 2, "disagree": 0}, "on_each_pair's_order": {"agree": 0, "disagree": 0, "too_close_to_tell": 1}, "mean_difference": -3.05, "mean_absolute_difference_as_percent_of_the_mean_size": 2.0, "mean_absolute_difference_in_changes_between_members_as_percent_of_their_mean_size": null}, "ωB97M-V in C-PCM against ωB97M-V": {"on_each_member's_sign": {"agree": 2, "disagree": 0}, "on_each_pair's_order": {"agree": 0, "disagree": 0, "too_close_to_tell": 1}, "mean_difference": 8.5, "mean_absolute_difference_as_percent_of_the_mean_size": 5.7, "mean_absolute_difference_in_changes_between_members_as_percent_of_their_mean_size": null}}}]}